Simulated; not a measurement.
{"material": "amorphous Si₆₉Ta₃₁ oxynitride with 29% N", "family": "silicate, aluminate and oxynitride glasses", "design": {"Al": 0, "Mg": 0, "Sr": 0, "La": 0, "Y": 0, "Sc": 0, "Ta": 31, "Ti": 0, "nitrogen": 29}, "nominal_atomic_percent": {"Si": 23.94, "Ta": 10.76, "O": 46.37, "N": 18.94}, "method": "One small cell of this glass, which a learned potential quenched from the melt. r²SCAN in the DFT code relaxed the atoms without spin, in a cell whose volume the potential had set, and HSE06 was run on the result. A gap lies between a cell's highest filled and lowest empty levels at Γ, so tail and defect states count. The formation energy is from the elements' crystals and O₂ and N₂ molecules, with no correction. The quench is many orders of magnitude faster than any real melt's, and the glass has no hydrogen or pores, so a deposited film may be denser or lighter. This composition may crystallise, unmix or lose nitrogen when it is really melted.", "check_against_measurements": "None of these values has been checked against measurements.", "atoms_in_the_cell": {"N": 15, "O": 38, "Si": 19, "Ta": 9}, "shows_crystalline_order": false, "formation_energy_ev_per_atom": -2.287, "r2scan_gap_ev": 2.808, "hse06_gap_ev": 3.695, "relaxation": {"converged": true, "steps": 9, "energy_change_ev": -0.322, "largest_force_left_ev_per_angstrom": 0.048}, "structure_from_the_learned_potential": {"cubic_cell_side_angstrom": 10.505, "positions_angstrom": {"N": [[0.4, 6.291, 5.319], [6.241, 5.652, 9.361], [8.539, 5.265, 0.666], [8.142, 0.173, 8.719], [8.374, 10.038, 3.122], [5.912, 1.65, 9.865], [10.16, 9.29, 9.021], [0.591, 6.943, 10.298], [4.193, 8.971, 2.879], [8.247, 2.667, 9.634], [0.548, 4.105, 0.027], [1.824, 3.207, 8.507], [3.704, 3.245, 0.116], [4.276, 2.51, 6.113], [3.014, 5.509, 10.083]], "O": [[7.612, 1.791, 1.709], [6.913, 2.039, 7.182], [6.226, 3.773, 0.947], [10.204, 3.74, 6.959], [9.66, 0.514, 0.807], [6.948, 1.425, 4.605], [5.152, 6.815, 4.286], [1.773, 7.504, 3.319], [6.358, 4.505, 6.571], [7.819, 6.544, 6.635], [2.922, 5.327, 4.146], [3.485, 0.978, 3.872], [3.078, 0.94, 9.395], [8.882, 4.925, 8.477], [0.094, 6.923, 7.656], [6.168, 9.33, 4.59], [5.364, 4.107, 4.157], [0.171, 9.066, 6.279], [2.476, 7.766, 6.283], [9.721, 1.904, 3.254], [6.781, 7.889, 2.519], [4.065, 5.806, 7.259], [0.579, 5.185, 2.833], [2.806, 7.807, 8.774], [1.429, 2.992, 4.827], [8.197, 9.982, 5.993], [2.873, 7.782, 0.891], [4.584, 5.571, 2.061], [9.42, 7.469, 2.163], [8.103, 9.113, 0.57], [2.119, 0.809, 6.949], [5.129, 7.948, 7.309], [0.19, 1.35, 8.586], [9.935, 1.334, 6.038], [4.262, 0.847, 1.306], [8.847, 4.285, 4.967], [2.089, 9.967, 2.209], [8.528, 7.202, 9.282]], "Si": [[2.239, 3.981, 9.957], [5.568, 8.233, 3.56], [4.244, 1.634, 10.362], [7.062, 2.527, 0.398], [4.51, 5.409, 3.708], [7.963, 5.708, 9.68], [10.094, 7.627, 9.11], [3.603, 0.066, 2.538], [1.882, 1.531, 8.416], [8.214, 8.575, 2.124], [9.017, 10.057, 10.09], [3.592, 7.376, 7.407], [2.289, 7.023, 10.109], [7.439, 10.346, 4.596], [1.449, 6.021, 3.945], [8.883, 0.921, 2.213], [2.648, 8.413, 2.336], [0.861, 7.625, 6.31], [7.192, 1.583, 8.688]], "Ta": [[6.003, 6.131, 7.436], [9.567, 10.347, 7.276], [10.1, 3.316, 9.002], [6.02, 2.884, 5.602], [10.176, 5.847, 1.237], [4.832, 4.901, 0.32], [9.372, 5.461, 6.46], [2.775, 1.76, 5.434], [10.06, 2.781, 4.909]]}}, "structure_relaxed_by_dft": {"cubic_cell_side_angstrom": 10.505, "positions_angstrom": {"N": [[0.408, 6.382, 5.283], [6.256, 5.669, 9.338], [8.549, 5.254, 0.654], [8.156, 0.191, 8.739], [8.341, 10.053, 3.123], [5.933, 1.638, 9.919], [10.134, 9.287, 9.053], [0.58, 6.928, 10.292], [4.205, 8.931, 2.85], [8.272, 2.658, 9.647], [0.571, 4.129, 0.001], [1.802, 3.167, 8.534], [3.71, 3.245, 0.113], [4.261, 2.514, 6.192], [3.029, 5.507, 10.022]], "O": [[7.627, 1.841, 1.762], [6.836, 2.05, 7.211], [6.228, 3.816, 0.907], [10.289, 3.801, 6.925], [9.655, 0.52, 0.829], [6.898, 1.399, 4.647], [5.133, 6.795, 4.273], [1.749, 7.442, 3.158], [6.307, 4.495, 6.585], [7.832, 6.508, 6.621], [2.88, 5.338, 4.149], [3.499, 0.874, 3.928], [3.1, 0.931, 9.419], [8.937, 4.931, 8.465], [0.1, 6.937, 7.641], [6.164, 9.299, 4.601], [5.295, 4.088, 4.172], [0.231, 9.129, 6.355], [2.512, 7.78, 6.24], [9.739, 1.914, 3.276], [6.799, 7.87, 2.528], [4.086, 5.804, 7.254], [0.5, 5.133, 2.867], [2.755, 7.786, 8.711], [1.461, 2.914, 4.856], [8.198, 9.973, 6.007], [2.922, 7.814, 0.794], [4.509, 5.575, 2.066], [9.422, 7.508, 2.129], [8.057, 9.129, 0.574], [2.168, 0.78, 6.959], [5.138, 7.945, 7.348], [0.214, 1.31, 8.53], [9.809, 1.401, 6.056], [4.244, 0.875, 1.355], [8.9, 4.326, 4.96], [2.11, 9.936, 2.176], [8.518, 7.21, 9.276]], "Si": [[2.254, 3.982, 9.94], [5.576, 8.21, 3.553], [4.262, 1.624, 10.395], [7.095, 2.546, 0.415], [4.465, 5.399, 3.71], [7.977, 5.711, 9.658], [10.084, 7.627, 9.108], [3.605, 0.022, 2.549], [1.906, 1.508, 8.43], [8.202, 8.594, 2.117], [9.007, 10.058, 10.121], [3.606, 7.373, 7.383], [2.286, 7.014, 10.062], [7.42, 10.335, 4.609], [1.404, 6.022, 3.898], [8.89, 0.937, 2.233], [2.676, 8.391, 2.259], [0.889, 7.662, 6.32], [7.185, 1.599, 8.71]], "Ta": [[6.014, 6.152, 7.44], [9.535, 10.367, 7.312], [10.142, 3.335, 9.008], [5.993, 2.89, 5.621], [10.153, 5.874, 1.244], [4.803, 4.91, 0.329], [9.419, 5.477, 6.441], [2.819, 1.711, 5.458], [10.084, 2.793, 4.93]]}}, "run_times": ["a learned potential's quench at 7 K/ps in LAMMPS, 4 melts to a run, 4 runs (398 to 403 atoms): 5,296 to 5,551 s each on 4 vCPUs (AMD EPYC).", "a learned potential's quench of 6 small cells in LAMMPS (81 atoms): 246 s on 4 vCPUs (AMD EPYC).", "r²SCAN relaxation, 6 runs (80 to 81 atoms): 41 to 74 s each on 16 vCPUs (AMD EPYC, Intel Xeon).", "r²SCAN single point, 6 runs (80 to 81 atoms): 7 to 19 s each on 16 vCPUs (AMD EPYC, Intel Xeon).", "HSE06 single point, 6 runs (80 to 81 atoms): 15 to 20 s each on 16 vCPUs (AMD EPYC)."]}